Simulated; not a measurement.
{"material": "amorphous Al₅₇Si₃₇La₆ oxynitride with 37% N", "family": "silicate, aluminate and oxynitride glasses", "design": {"Al": 57, "Mg": 0, "Sr": 0, "La": 6, "Y": 0, "Sc": 0, "Ta": 0, "Ti": 0, "nitrogen": 37}, "nominal_atomic_percent": {"Al": 23.54, "Si": 15.28, "La": 2.48, "O": 36.99, "N": 21.72}, "method": "One small cell of this glass, which a learned potential quenched from the melt. r²SCAN in the DFT code relaxed the atoms without spin, in a cell whose volume the potential had set, and HSE06 was run on the result. A gap lies between a cell's highest filled and lowest empty levels at Γ, so tail and defect states count. The formation energy is from the elements' crystals and O₂ and N₂ molecules, with no correction. The quench is many orders of magnitude faster than any real melt's, and the glass has no hydrogen or pores, so a deposited film may be denser or lighter. This composition may crystallise, unmix or lose nitrogen when it is really melted.", "check_against_measurements": "None of these values has been checked against measurements.", "atoms_in_the_cell": {"Al": 19, "La": 2, "N": 17, "O": 30, "Si": 12}, "shows_crystalline_order": false, "formation_energy_ev_per_atom": -2.348, "r2scan_gap_ev": 2.905, "hse06_gap_ev": 4.082, "relaxation": {"converged": true, "steps": 7, "energy_change_ev": -0.082, "largest_force_left_ev_per_angstrom": 0.033}, "structure_from_the_learned_potential": {"cubic_cell_side_angstrom": 9.863, "positions_angstrom": {"Al": [[6.026, 8.699, 0.169], [4.629, 7.505, 6.655], [3.399, 2.156, 4.055], [0.645, 2.73, 4.985], [9.356, 0.322, 1.849], [2.935, 3.729, 9.565], [4.118, 1.545, 7.225], [5.109, 6.135, 0.524], [1.522, 0.846, 9.276], [3.375, 4.621, 5.505], [3.207, 6.378, 2.848], [5.48, 4.264, 3.049], [1.076, 6.392, 5.076], [3.006, 8.077, 9.234], [0.754, 9.579, 4.338], [7.667, 9.29, 4.377], [4.711, 9.767, 4.375], [9.337, 8.311, 9.186], [1.416, 8.176, 7.151]], "La": [[6.873, 2.737, 5.462], [8.607, 3.411, 0.074]], "N": [[6.447, 7.656, 7.102], [4.456, 4.693, 9.388], [4.663, 7.626, 9.509], [6.34, 0.601, 3.805], [1.835, 3.651, 6.036], [9.619, 2.344, 7.692], [1.284, 7.401, 9.134], [1.167, 4.401, 8.848], [6.875, 4.869, 7.92], [0.435, 9.574, 8.059], [9.768, 5.632, 3.941], [8.868, 5.838, 1.321], [0.606, 1.455, 0.883], [4.371, 3.635, 4.331], [2.596, 2.115, 8.35], [8.024, 0.095, 6.288], [7.813, 7.547, 3.524]], "O": [[4.685, 5.603, 2.196], [6.931, 4.892, 3.927], [0.713, 0.968, 5.609], [5.679, 0.23, 1.142], [1.654, 2.309, 3.518], [7.951, 1.389, 1.541], [7.509, 9.125, 8.941], [4.611, 8.229, 5.073], [3.678, 0.663, 2.992], [3.825, 1.11, 5.478], [3.551, 8.02, 2.391], [5.998, 2.839, 2.148], [8.885, 6.665, 8.34], [1.038, 8.198, 5.342], [1.125, 6.315, 6.846], [5.516, 0.411, 7.526], [9.09, 0.108, 3.599], [4.369, 5.618, 6.722], [2.777, 3.066, 1.304], [8.24, 6.101, 5.899], [8.834, 2.922, 4.779], [4.957, 3.119, 7.172], [3.154, 8.36, 7.401], [1.796, 5.866, 1.974], [8.972, 8.557, 1.116], [1.393, 9.439, 2.712], [2.728, 6.007, 4.533], [0.242, 3.752, 1.953], [6.665, 7.226, 1.018], [2.696, 9.603, 0.39]], "Si": [[1.304, 3.145, 7.592], [8.105, 6.012, 4.271], [6.427, 1.251, 2.169], [0.289, 5.391, 2.297], [7.496, 6.318, 7.333], [1.37, 2.582, 1.873], [8.095, 7.235, 1.83], [6.849, 9.296, 7.402], [5.204, 4.608, 7.887], [9.511, 0.805, 6.941], [2.87, 9.412, 2.047], [0.726, 5.995, 8.426]]}}, "structure_relaxed_by_dft": {"cubic_cell_side_angstrom": 9.863, "positions_angstrom": {"Al": [[6.018, 8.705, 0.172], [4.623, 7.509, 6.701], [3.404, 2.162, 4.061], [0.637, 2.752, 4.982], [9.354, 0.321, 1.853], [2.949, 3.713, 9.571], [4.132, 1.556, 7.219], [5.102, 6.144, 0.506], [1.532, 0.847, 9.283], [3.397, 4.625, 5.507], [3.218, 6.361, 2.849], [5.495, 4.27, 3.046], [1.076, 6.368, 5.086], [2.994, 8.065, 9.245], [0.73, 9.571, 4.335], [7.652, 9.279, 4.369], [4.703, 9.75, 4.394], [9.334, 8.308, 9.192], [1.411, 8.184, 7.139]], "La": [[6.887, 2.724, 5.451], [8.588, 3.391, 0.082]], "N": [[6.456, 7.666, 7.095], [4.467, 4.681, 9.386], [4.664, 7.63, 9.475], [6.322, 0.594, 3.804], [1.849, 3.645, 6.04], [9.6, 2.357, 7.669], [1.266, 7.404, 9.165], [1.18, 4.402, 8.832], [6.874, 4.882, 7.918], [0.434, 9.581, 8.058], [9.775, 5.624, 3.94], [8.858, 5.831, 1.333], [0.602, 1.466, 0.88], [4.385, 3.636, 4.323], [2.598, 2.115, 8.352], [8.027, 0.099, 6.283], [7.807, 7.541, 3.525]], "O": [[4.699, 5.603, 2.184], [6.941, 4.891, 3.928], [0.715, 0.966, 5.612], [5.675, 0.253, 1.126], [1.656, 2.312, 3.518], [7.946, 1.375, 1.54], [7.514, 9.15, 8.936], [4.618, 8.229, 5.116], [3.661, 0.645, 3.014], [3.832, 1.12, 5.479], [3.548, 8.014, 2.401], [6.005, 2.843, 2.134], [8.893, 6.67, 8.323], [1.028, 8.187, 5.336], [1.143, 6.327, 6.859], [5.532, 0.42, 7.501], [9.073, 0.108, 3.597], [4.376, 5.619, 6.737], [2.777, 3.075, 1.318], [8.254, 6.106, 5.896], [8.84, 2.92, 4.725], [4.963, 3.122, 7.165], [3.134, 8.366, 7.425], [1.805, 5.855, 1.977], [8.957, 8.562, 1.117], [1.367, 9.424, 2.701], [2.737, 6.008, 4.54], [0.24, 3.757, 1.959], [6.671, 7.229, 1.0], [2.684, 9.597, 0.403]], "Si": [[1.291, 3.145, 7.587], [8.113, 6.002, 4.274], [6.421, 1.254, 2.171], [0.296, 5.395, 2.304], [7.5, 6.322, 7.321], [1.366, 2.596, 1.877], [8.086, 7.239, 1.834], [6.858, 9.299, 7.396], [5.213, 4.595, 7.883], [9.506, 0.808, 6.936], [2.859, 9.396, 2.062], [0.728, 6.004, 8.43]]}}, "run_times": ["a learned potential's quench at 7 K/ps in LAMMPS, 4 melts to a run, 4 runs (402 atoms): 4,159 to 4,541 s each on 4 vCPUs (AMD EPYC).", "a learned potential's quench of 6 small cells in LAMMPS (80 atoms): 299 s on 4 vCPUs (AMD EPYC).", "r²SCAN relaxation, 6 runs (80 to 82 atoms): 19 to 74 s each on 16 vCPUs (AMD EPYC, Intel Xeon).", "r²SCAN single point, 6 runs (80 to 82 atoms): 5 to 21 s each on 16 vCPUs (AMD EPYC, Intel Xeon).", "HSE06 single point, 6 runs (80 to 82 atoms): 11 to 52 s each on 16 vCPUs (AMD EPYC, Intel Xeon)."]}